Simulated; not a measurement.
{"formula": "Ti6BP2", "space_group": "P-62m", "property": "orbital make-up of the electronic states", "method": {"name": "r²SCAN, with Löwdin's projections of the states", "program": "our DFT code", "known_error": "In our tests on 61 crystals, our DFT code and VASP agreed within 0.05 eV on a centre and 1 point on a share nine times in ten, but another choice of orbitals often changes a share by 10 to 60% of itself, and typically moves a centre by 0.1 eV, or by 0.3 for an early metal's d and 0.7 for a metal's p."}, "notes": ["Our DFT code projects the states on free atoms' orbitals, made orthogonal by Löwdin's method, and our own script averages over energy, so counts and shares are approximate.", "A shell's centre is the mean energy of the middle 80% of its filled states, over all its element's atoms, and its marks are the means around their 10% and 90% points. Its count includes its share of the bonds, so a formally empty shell has one too.", "Energies are from the Fermi level, and states are counted down to −17 eV. A shell may have gaps between its marks, so its centre is a mean and needn't be a level. Weight in a distant band can pull a mark far out, and the centre too.", "Densities of states are of both spins, and are converged to about 5%, except beside narrow peaks and in dips. Those at the Fermi level are averaged over about 0.1 eV, so beside a steep edge they take in its tail.", "The rest of the states lies in shells that aren't named, such as most elements' outer s, or in no orbital, as between the atoms. Most metals' empty p shells aren't projected on, so their neighbours' counts and shares take in part of that weight."], "structure": {"cell": {"a": 6.564, "c": 3.369}, "sites": [["Ti", "3f", 0.405, 0, 0], ["Ti", "3g", 0.7592, 0, 0.5], ["B", "1a", 0, 0, 0], ["P", "2d", "1/3", "2/3", 0.5]], "relaxed_in": "r²SCAN", "starting_structure": "a guess, made by putting other elements into another crystal's structure, and relaxing or resizing it with learned potentials"}, "values": {"filled_shells": {"Ti 3d": {"electrons_per_atom": 3.0, "centre_eV": -1.74, "lower_mark_eV": -5.1, "upper_mark_eV": -0.5}, "B 2p": {"electrons_per_atom": 2.8, "centre_eV": -2.54, "lower_mark_eV": -3.9, "upper_mark_eV": -1.4}, "P 3p": {"electrons_per_atom": 3.9, "centre_eV": -4.28, "lower_mark_eV": -5.7, "upper_mark_eV": -2.3}}, "states_at_the_fermi_level_per_eV_per_atom": 0.29, "mean_states_per_eV_per_atom_in_ranges_from_the_fermi_level": {"−1.5 to 0 eV": 0.96, "−0.3 to 0 eV": 0.39, "0 to 0.3 eV": 0.32, "0 to 1.5 eV": 0.71}, "shares_at_the_fermi_level_percent": {"Ti 3d": 91, "P 3p": 3, "B 2p": 1, "the rest": 5}, "states_at_the_fermi_level_per_eV_per_atom_of_its_element": {"Ti 3d": 0.4, "B 2p": 0.033, "P 3p": 0.038}}, "ground_state": {"method": "r²SCAN", "program": "our DFT code", "energy_above_hull_meV_per_atom": 0, "magnetic_order": "none"}, "notes_on_the_results": {"notes": ["Within 1.5 eV of the Fermi level the density of states, per eV and atom and averaged over about 0.1 eV, is highest (1.69) at −0.95 eV. It stays above half of that from −1.38 to −0.53 eV. Within 1.5 eV of the Fermi level it is lowest (0.17) at the lower end of that range."]}, "run_times": {"this_property": ["Our DFT code, r²SCAN single point with density of states (9 atoms, 396 k-points, 2,736-point k-mesh for the density of states): 56 s on 4 vCPUs (AMD EPYC)."]}}